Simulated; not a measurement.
{"material": "P-31m Ta₂N(10-10) on Pbca HfO₂(010)", "family": "metals on semiconductors and insulators", "design": {"substrate": "HfO2 Pbca", "film": "Ta2N", "fit": 1}, "method": "One abrupt interface between two stoichiometric slabs in vacuum, at 0 K, with the film strained to the substrate. Indices are on the axes of each space group's standard setting. Each crystal was relaxed beforehand in r²SCAN+rVV10 in VASP. The learned potential PET-MAD ranked its faces and endings, and with D3 chose the arrangement, and but for magnetic metals and some other magnets set the film's thinning and inner displacements and each slab's far face, which DFT holds as they are. r²SCAN+rVV10 in our DFT code (PAW, 480 eV, dipole correction) relaxed up to 6 Å on each side of the interface, and the same atoms of each slab alone, for up to three pairs of endings. The values are those of the pair with the highest work of separation less the cost of its two cuts, which is the potential's less what the bare slabs gain in DFT. Band edges are those of the unstrained bulk crystals in HSE06, plus any spin–orbit shift from r²SCAN in VASP, lined up by the atoms' potentials in each slab's middle, and followed to the interface along any field there.", "check_against_measurements": {"summary": "The barriers were compared with published measurements on 249 pairs, whatever face was measured and with a pair's two barriers related by its measured gap, and were 0.45 eV off for electrons and 0.53 for holes (root mean square), with the largest misses on wide gaps. Their differences between two substrates under one metal beat predicting none, though for electrons only narrowly without the gaps of over 5 eV, but those between two metals on one substrate didn't: they were 0.44 eV off against 0.38, though 70% of those measured at 0.2 eV or more had the right sign. The works were compared with those of 62 pairs, mostly from liquid drops on ceramics or glass and then raised by 28% (the median by which the solid metals' calculated surface energies exceed their liquids' measured surface tensions), and were 0.76 J/m² too high on average, most of all on nitrides, SiC and diamond, and their differences were worse than predicting none (1.04 against 0.54 J/m²). The dipole is unchecked. Where two metals' barriers were calculated to differ by 0.65 eV or more, the measured difference was typically a third of that, so a ranking of metals is the calculation's, and may not hold in real contacts. The 25 electron barriers that were calculated at 0.6 eV or less, with 1.5 eV or more for holes, were 0.5 eV too low on average. About a fifth of the library was added after this comparison: most of its magnets, ordered alloys and semimetals, every crystal of over 24 atoms, and those with Pr, Nd or a noble gas. Eleven electron barriers with those metals, seven of them Cr's, were then 0.77 eV off, or 0.43 without Cr on BN, which was 2.2 eV too low. Three more were stopped unfinished.", "properties": {"electron barrier": {"bar": "missed, with an error in a change of substrate of 0.63 eV, against a bar of 0.40 and 1.31 for predicting no change", "least_change_taken_as_resolved": "0.65 eV"}, "hole barrier": {"bar": "missed, with an error in a change of substrate of 0.80 eV, against a bar of 0.40 and 1.71 for predicting no change", "least_change_taken_as_resolved": "0.8 eV"}}, "failed": {"a barrier's change between two metals on one substrate": "an error of 0.44 eV, against a bar of 0.40 and 0.38 for predicting no change", "work of separation": "an error in a change of 1.04 J/m², against a bar of 0.45 and 0.54 for predicting no change"}}, "known_limit": "Against measurements of liquid metals on crystals with a gap, this method's works of separation did worse than predicting no change. They are those of ideal, clean faces, and can be many times the measured ones, above all on diamond, SiC and nitrides.", "warnings": ["Nothing tests how far the two crystals would react in time, or whether this interface could be grown. Other faces, endings or oxygen contents can give very different values."], "substrate": {"formula": "HfO2", "space_group": "Pbca", "lattice_lengths_A": [5.037, 9.968, 5.214], "face": "(010)", "cells_in_the_ending": 1, "outer_planes_before_relaxing": "O₂, Hf₂ at 0.9 Å, O₂ at 1.8 Å, O₂ at 2.3 Å", "on_the_relaxed_bare_face": "each element's outermost atom lies at a depth of 0.0 Å for O and 1.0 Å for Hf", "hse06_gap_eV": 6.01, "r2scan_rvv10_gap_without_spin_orbit_coupling_eV": 4.88, "spin_orbit_coupling_included": true, "bare_ionisation_energy_eV": 8.65, "bare_electron_affinity_eV": 2.64}, "film": {"formula": "Ta2N", "space_group": "P-31m", "lattice_lengths_A": [5.279, 5.279, 4.923], "face": "(10-10)", "cells_in_the_ending": 1, "outer_planes_before_relaxing": "Ta₂N, Ta₂N at 1.5 Å", "on_the_relaxed_bare_face": "each element's outermost atom lies at a depth of 0.0 Å for N and 0.1 Å for Ta", "note": "The lattice lengths are the unstrained crystal's, and the bare levels the strained film's.", "bare_work_function_eV": 4.26}, "fit": "1 cell of Ta₂N(10-10) on 1 of HfO₂(010), with [0001] along [100], in 26.3 Å² and 75 atoms; the film is strained by +2.3% and −1.2% in the plane and −0.7% along its normal", "values": {"electron_barrier_eV": 1.93, "hole_barrier_eV": 4.08, "work_of_separation_J_per_m2": 3.34, "shortest_distance_across_A": 2.09, "interface_dipole_eV": -0.3}, "standard_errors": {}, "definitions": {"electron_barrier_eV": "The substrate's conduction edge less the Fermi level.", "hole_barrier_eV": "The Fermi level less the substrate's valence edge.", "work_of_separation_J_per_m2": "The energy to part the interface into two relaxed slabs, with the film still strained.", "shortest_distance_across_A": "The shortest distance between an atom of the substrate and one of the film.", "interface_dipole_eV": "How far joining raises the film's levels against the substrate's, from where a common vacuum level puts them."}, "search": ["the learned potential PET-MAD, with D3's dispersion, relaxed 32 placings, and has a work of separation of 3.46 J/m² for this one", "HfO₂ ends, before relaxing and in one cell of its face, in O₂, Hf₂ at 0.9 Å, O₂ at 1.8 Å, O₂ at 2.3 Å", "Ta₂N ends, before relaxing and in one cell of its face, in Ta₂N, Ta₂N at 1.5 Å"], "other_endings": [], "bonding": "shortest distance across 2.09 Å (Ta–O, the film's atom first); contacts within 1.17 times their covalent radii and 0.7 Å of both atoms' shortest: Ta–O 15.2 per nm² at 2.09–2.29 Å, N–Hf 3.8 per nm² at 2.25 Å", "structure": {"cell_A": [[5.037, 0.0, 0.0], [0.0, 5.214, 0.0], [0.0, 0.0, 46.08]], "symbols": "O O Hf Hf O O O O Hf Hf O O O O Hf Hf O O O O Hf Hf O O O O Hf Hf O O O O Hf Hf O O O O Hf Hf O O O O Hf Hf O O Ta Ta N Ta Ta N Ta Ta N Ta Ta N Ta Ta N Ta Ta N Ta Ta N Ta Ta N Ta Ta N", "substrate_atoms": 48, "positions_from_the_learned_potential_A": [[4.57, 4.41, 6.66], [2.06, 3.42, 6.65], [3.69, 2.94, 7.66], [1.17, 4.88, 7.66], [2.49, 1.2, 8.47], [5.0, 1.41, 8.47], [2.56, 3.92, 9.08], [0.04, 3.9, 9.08], [1.27, 2.38, 9.92], [3.79, 0.23, 9.92], [0.63, 0.66, 10.86], [3.15, 1.95, 10.86], [3.17, 4.57, 11.67], [0.65, 3.25, 11.68], [3.81, 2.79, 12.62], [1.29, 5.03, 12.62], [5.02, 1.24, 13.53], [2.51, 1.36, 13.53], [0.01, 3.97, 14.0], [2.53, 3.85, 14.0], [1.23, 2.42, 14.91], [3.75, 0.18, 14.91], [1.86, 0.64, 15.85], [4.37, 1.96, 15.85], [4.37, 4.57, 16.67], [1.86, 3.25, 16.67], [3.75, 2.79, 17.6], [1.23, 5.03, 17.6], [2.53, 1.24, 18.51], [0.01, 1.36, 18.51], [2.51, 3.97, 18.98], [5.02, 3.85, 18.98], [1.29, 2.42, 19.9], [3.81, 0.18, 19.9], [0.63, 0.67, 20.88], [3.14, 1.93, 20.9], [3.17, 4.55, 21.67], [0.65, 3.26, 21.7], [3.83, 2.78, 22.58], [1.3, 5.05, 22.58], [0.04, 1.25, 23.55], [2.58, 1.31, 23.6], [0.02, 3.99, 24.06], [2.54, 3.88, 24.0], [1.28, 2.46, 24.8], [3.77, 0.1, 25.04], [2.14, 1.05, 26.1], [4.59, 1.85, 25.89], [3.44, 2.7, 39.28], [0.51, 0.86, 39.29], [4.49, 4.39, 39.43], [0.74, 3.5, 37.92], [3.2, 0.06, 37.91], [1.97, 1.78, 38.0], [0.73, 0.94, 36.41], [3.21, 2.63, 36.41], [4.49, 4.39, 36.4], [3.22, 0.04, 34.88], [0.72, 3.53, 34.88], [4.49, 1.79, 34.89], [0.73, 0.92, 33.37], [3.21, 2.66, 33.37], [1.97, 4.39, 33.37], [0.74, 3.53, 31.85], [3.22, 0.04, 31.87], [4.49, 1.8, 31.86], [3.19, 2.63, 30.34], [0.73, 0.92, 30.35], [4.49, 4.37, 30.35], [0.7, 3.56, 28.73], [3.2, 5.2, 28.87], [2.0, 1.77, 28.81], [0.58, 0.94, 27.51], [3.29, 2.67, 27.36], [4.36, 4.46, 27.14]], "relaxed_positions_A": [[4.57, 4.41, 6.66], [2.06, 3.42, 6.65], [3.69, 2.94, 7.66], [1.17, 4.88, 7.66], [2.49, 1.2, 8.47], [5.0, 1.41, 8.47], [2.56, 3.92, 9.08], [0.04, 3.9, 9.08], [1.27, 2.38, 9.92], [3.79, 0.23, 9.92], [0.63, 0.66, 10.86], [3.15, 1.95, 10.86], [3.17, 4.57, 11.67], [0.65, 3.25, 11.68], [3.81, 2.79, 12.62], [1.29, 5.03, 12.62], [5.02, 1.24, 13.53], [2.51, 1.36, 13.53], [0.01, 3.97, 14.0], [2.53, 3.85, 14.0], [1.23, 2.42, 14.91], [3.75, 0.18, 14.91], [1.86, 0.64, 15.85], [4.37, 1.96, 15.85], [4.37, 4.57, 16.67], [1.86, 3.25, 16.67], [3.75, 2.79, 17.6], [1.23, 5.03, 17.6], [2.53, 1.24, 18.51], [0.01, 1.36, 18.51], [2.51, 3.97, 18.98], [5.02, 3.85, 18.98], [1.29, 2.42, 19.9], [3.81, 0.18, 19.9], [0.68, 0.65, 20.8], [3.15, 1.93, 20.89], [3.2, 4.54, 21.63], [0.64, 3.3, 21.63], [3.85, 2.73, 22.6], [1.33, 5.04, 22.56], [0.18, 1.35, 23.34], [2.66, 1.16, 23.68], [0.0, 3.97, 24.14], [2.48, 3.74, 23.88], [1.3, 2.31, 24.79], [3.57, -0.3, 25.28], [2.06, 0.92, 26.15], [4.6, 1.5, 25.85], [3.38, 2.45, 39.34], [0.45, 0.61, 39.35], [4.43, 4.14, 39.49], [0.68, 3.24, 37.98], [3.15, -0.19, 37.97], [1.92, 1.53, 38.06], [0.67, 0.68, 36.47], [3.16, 2.38, 36.47], [4.44, 4.14, 36.46], [3.17, -0.22, 34.94], [0.67, 3.28, 34.94], [4.44, 1.53, 34.95], [0.67, 0.66, 33.43], [3.15, 2.4, 33.43], [1.92, 4.14, 33.43], [0.68, 3.27, 31.9], [3.16, -0.21, 31.92], [4.43, 1.54, 31.91], [3.17, 2.39, 30.35], [0.69, 0.68, 30.41], [4.43, 4.15, 30.41], [0.68, 3.34, 28.83], [3.16, 4.98, 28.91], [1.95, 1.54, 28.83], [0.51, 0.72, 27.54], [3.26, 2.46, 27.35], [4.38, 4.2, 27.25]], "largest_force_eV_per_A": 0.066}, "run_times": ["structure search with the learned potential PET-MAD and D3 (75 atoms): 116 s on 16 vCPUs (Intel Xeon).", "r²SCAN+rVV10 potentials and edges of a bulk crystal in our DFT code (24 atoms): 12 s on 16 vCPUs (Intel Xeon).", "HSE06 band edges of a bulk crystal in our DFT code (24 atoms): 25 s on 60 vCPUs (AMD EPYC).", "r²SCAN+rVV10 relaxation of a slab in our DFT code, 3 runs (27 to 75 atoms): 78 to 640 s each on 16 vCPUs (Intel Xeon).", "r²SCAN+rVV10 single point of a slab in our DFT code, 3 runs (27 to 75 atoms): 35 to 156 s each on 16 vCPUs (Intel Xeon)."]}